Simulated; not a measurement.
{"material": "amorphous Si₆₄Sc₂₇Y₉ oxide", "family": "silicate, aluminate and oxynitride glasses", "design": {"Al": 0, "Mg": 0, "Sr": 0, "La": 0, "Y": 9, "Sc": 27, "Ta": 0, "Ti": 0, "nitrogen": 0}, "nominal_atomic_percent": {"Si": 22.7, "Sc": 9.57, "Y": 3.19, "O": 64.54}, "method": "One small cell of this glass, which a learned potential quenched from the melt. r²SCAN in the DFT code relaxed the atoms without spin, in a cell whose volume the potential had set, and HSE06 was run on the result. A gap lies between a cell's highest filled and lowest empty levels at Γ, so tail and defect states count. The formation energy is from the elements' crystals and O₂ and N₂ molecules, with no correction. The quench is many orders of magnitude faster than any real melt's, and the glass has no hydrogen or pores, so a deposited film may be denser or lighter. This composition may crystallise or unmix when it is really melted.", "check_against_measurements": "None of these values has been checked against measurements.", "atoms_in_the_cell": {"O": 51, "Sc": 7, "Si": 18, "Y": 3}, "shows_crystalline_order": false, "formation_energy_ev_per_atom": -3.199, "r2scan_gap_ev": 4.311, "hse06_gap_ev": 5.718, "relaxation": {"converged": true, "steps": 6, "energy_change_ev": -0.085, "largest_force_left_ev_per_angstrom": 0.021}, "structure_from_the_learned_potential": {"cubic_cell_side_angstrom": 10.355, "positions_angstrom": {"O": [[9.349, 5.05, 2.675], [6.748, 3.142, 6.878], [7.067, 4.988, 4.903], [0.715, 4.476, 4.763], [2.329, 6.468, 5.57], [10.062, 1.663, 6.69], [3.231, 7.272, 2.459], [7.992, 6.063, 7.561], [4.134, 4.905, 1.745], [0.893, 5.721, 0.864], [8.612, 10.245, 5.18], [7.008, 4.262, 1.594], [4.755, 6.401, 6.764], [2.12, 0.048, 7.694], [9.082, 7.238, 1.536], [10.146, 6.483, 6.127], [4.356, 9.538, 1.629], [5.126, 2.457, 1.096], [9.736, 10.286, 1.15], [3.631, 9.105, 4.172], [5.67, 2.85, 4.455], [7.317, 7.768, 4.614], [7.2, 8.843, 6.896], [3.813, 1.154, 5.077], [10.171, 2.61, 1.599], [7.002, 0.824, 8.09], [2.755, 7.834, 7.843], [7.099, 8.848, 9.592], [0.885, 8.465, 0.115], [6.807, 3.076, 9.518], [4.382, 9.43, 6.613], [4.099, 9.762, 9.201], [10.206, 4.485, 7.999], [9.198, 9.675, 8.53], [8.317, 2.611, 4.824], [1.672, 2.463, 8.543], [2.717, 3.075, 0.505], [3.752, 6.985, 10.298], [5.746, 7.024, 1.516], [10.132, 6.914, 8.81], [3.349, 3.639, 5.654], [0.639, 6.804, 3.489], [4.693, 2.127, 8.28], [0.125, 1.527, 4.141], [9.561, 1.913, 9.666], [6.052, 10.104, 4.785], [3.414, 2.817, 3.098], [7.67, 1.671, 1.213], [1.588, 0.589, 10.329], [1.795, 9.563, 2.328], [2.435, 5.396, 8.018]], "Sc": [[0.368, 0.78, 8.386], [3.228, 1.523, 9.446], [5.211, 8.648, 0.12], [1.796, 6.832, 9.559], [9.983, 3.309, 3.476], [6.66, 6.55, 6.255], [9.209, 8.208, 10.086]], "Si": [[0.867, 6.099, 4.948], [3.833, 3.316, 1.63], [1.002, 9.85, 0.969], [6.676, 2.937, 0.784], [3.173, 6.428, 6.98], [3.273, 8.908, 2.627], [9.585, 5.933, 7.602], [6.273, 2.296, 8.197], [9.382, 1.322, 5.275], [7.336, 9.251, 5.277], [7.586, 9.701, 8.262], [4.044, 2.682, 4.6], [4.202, 6.467, 1.437], [10.287, 6.253, 2.096], [3.33, 9.384, 7.817], [6.92, 3.412, 5.296], [4.466, 10.061, 5.137], [9.242, 1.5, 0.843]], "Y": [[1.506, 3.523, 6.706], [0.666, 3.64, 10.073], [7.329, 6.023, 2.766]]}}, "structure_relaxed_by_dft": {"cubic_cell_side_angstrom": 10.355, "positions_angstrom": {"O": [[9.362, 5.047, 2.678], [6.732, 3.153, 6.88], [7.099, 4.991, 4.913], [0.714, 4.471, 4.767], [2.321, 6.468, 5.544], [10.061, 1.662, 6.685], [3.248, 7.247, 2.502], [7.991, 6.072, 7.608], [4.148, 4.898, 1.701], [0.901, 5.723, 0.855], [8.603, 10.227, 5.203], [7.009, 4.22, 1.617], [4.756, 6.43, 6.725], [2.15, 0.08, 7.73], [9.076, 7.218, 1.502], [10.135, 6.466, 6.121], [4.353, 9.514, 1.64], [5.114, 2.456, 1.065], [9.739, 10.269, 1.157], [3.631, 9.107, 4.188], [5.685, 2.874, 4.433], [7.305, 7.755, 4.636], [7.171, 8.842, 6.905], [3.82, 1.177, 5.063], [10.117, 2.608, 1.601], [6.999, 0.834, 8.104], [2.758, 7.852, 7.827], [7.111, 8.856, 9.595], [0.876, 8.466, 0.112], [6.834, 3.094, 9.525], [4.389, 9.466, 6.611], [4.128, 9.737, 9.2], [10.214, 4.507, 8.016], [9.195, 9.669, 8.494], [8.326, 2.606, 4.839], [1.648, 2.468, 8.549], [2.695, 3.065, 0.5], [3.731, 7.026, 10.333], [5.738, 7.018, 1.523], [10.157, 6.946, 8.792], [3.379, 3.657, 5.647], [0.625, 6.813, 3.476], [4.699, 2.129, 8.323], [0.101, 1.504, 4.134], [9.565, 1.876, 9.668], [6.056, 10.109, 4.776], [3.418, 2.839, 3.092], [7.652, 1.63, 1.189], [1.605, 0.582, 0.008], [1.791, 9.522, 2.344], [2.434, 5.434, 7.99]], "Sc": [[0.359, 0.778, 8.355], [3.206, 1.515, 9.433], [5.209, 8.647, 0.139], [1.803, 6.847, 9.544], [9.993, 3.293, 3.49], [6.683, 6.537, 6.268], [9.213, 8.216, 10.055]], "Si": [[0.853, 6.099, 4.934], [3.829, 3.314, 1.61], [1.007, 9.843, 0.981], [6.67, 2.912, 0.784], [3.176, 6.457, 6.943], [3.266, 8.88, 2.647], [9.59, 5.945, 7.605], [6.275, 2.313, 8.208], [9.372, 1.3, 5.28], [7.32, 9.241, 5.289], [7.578, 9.706, 8.263], [4.063, 2.705, 4.591], [4.2, 6.467, 1.448], [10.281, 6.249, 2.081], [3.345, 9.396, 7.822], [6.93, 3.411, 5.299], [4.473, 10.085, 5.131], [9.228, 1.471, 0.84]], "Y": [[1.543, 3.572, 6.727], [0.625, 3.616, 10.086], [7.338, 6.0, 2.745]]}}, "run_times": ["a learned potential's quench at 7 K/ps in LAMMPS, 4 melts to a run, 4 runs (398 to 403 atoms): 3,830 to 3,893 s each on 4 vCPUs (AMD EPYC).", "a learned potential's quench of 6 small cells in LAMMPS (79 atoms): 213 s on 4 vCPUs (AMD EPYC).", "r²SCAN relaxation, 6 runs (79 atoms): 26 to 75 s each on 16 vCPUs (Intel Xeon).", "r²SCAN single point, 6 runs (79 atoms): 6 to 10 s each on 16 vCPUs (Intel Xeon).", "HSE06 single point, 6 runs (79 atoms): 14 to 31 s each on 16 vCPUs (Intel Xeon)."]}